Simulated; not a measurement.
{"formula": "Zr5RhSb3", "space_group": "P6_3/mcm", "property": "Bader charges", "method": {"name": "r²SCAN, with Bader's analysis of the density", "program": "our DFT code", "known_error": "In our tests on over 100 crystals, our DFT code's and VASP's mean charges of an element differed by 0.01 e in the median, and by about 0.3 e at most, in perchlorates, where our DFT code's match a calculation with all the electrons."}, "notes": ["Sites are numbered by element in the order of the structure's list, and are given only where an element's atoms differ by 0.05 e or more.", "A Bader charge is not an oxidation state: in a salt it's usually smaller, and in an alloy it also counts how the atoms share the space.", "Our own script averages the atoms' charges, and gives any maximum of the density on a bond between two like atoms of a non-metal or metalloid to those atoms.", "Electrons between the atoms, as in an electride, count as an atom's unless the density has a maximum there.", "The values leave out spin–orbit coupling."], "structure": {"cell": {"a": 8.686, "c": 5.833}, "sites": [["Zr", "4d", "1/3", "2/3", 0], ["Zr", "6g", 0.2611, 0, 0.25], ["Rh", "2b", 0, 0, 0], ["Sb", "6g", 0.6107, 0, 0.25]], "relaxed_in": "r²SCAN", "starting_structure": "a guess, made by putting other elements into another crystal's structure, and relaxing or resizing it with learned potentials"}, "values": {"mean_charges_e": {"Zr": 1.25, "Rh": -1.54, "Sb": -1.56}, "charges_of_unlike_sites_e": {"Zr1": 0.97, "Zr2": 1.43}, "mean_basin_volumes_Å3": {"Zr": 16.0, "Rh": 21.7, "Sb": 29.6}}, "ground_state": {"method": "r²SCAN", "program": "our DFT code", "energy_above_hull_meV_per_atom": 47, "magnetic_order": "none"}, "run_times": {"this_property": ["Our DFT code, r²SCAN single point with Bader charges (18 atoms, 324 k-points): 16 s on 16 vCPUs (Intel Xeon)."]}}